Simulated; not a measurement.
{"formula": "Bi3CuS5", "space_group": "C2/m", "property": "effective masses", "method": {"name": "r²SCAN without spin–orbit coupling or phonons, as the bare bands' conductivity masses, averaged over each edge's carriers at 300 K", "program": "The DFT code and BoltzTraP2 26.3.1"}, "notes": ["A carrier's mass is the harmonic mean over directions.", "The distance to the next band is the least at one k-point, among the states within 0.1 eV of the edge.", "Spin–orbit coupling on its heavy atoms can change the masses markedly.", "Coordinates of k are in the reciprocal axes of the conventional cell.", "The remaining notes are on the crystal's structure and ground state.", "The ground state's two gaps alone don't show whether spin–orbit coupling has inverted the bands.", "r²SCAN puts Cu's and Ag's filled d levels too high, so such a compound's gap is typically 0.6 to 1.1 eV too narrow, and can close.", "With spin–orbit coupling a gap in r²SCAN is usually too narrow, unless the bands are inverted, so it needn't be nearer the real one than the gap without."], "caution": "Some of these results are doubtful; see the notes after them.", "structure": {"cell": {"a": 13.255, "b": 4.031, "c": 16.4, "beta": 94.68}, "sites": [["Bi", "4i", 0.0362, 0, 0.2781], ["Bi", "4i", 0.2264, 0, 0.6051], ["Bi", "4i", 0.2857, 0, 0.1041], ["Cu", "2a", 0, 0, 0], ["Cu", "2d", 0, 0.5, 0.5], ["S", "4i", 0.0623, 0, 0.8754], ["S", "4i", 0.1475, 0, 0.4395], ["S", "4i", 0.3327, 0, 0.7567], ["S", "4i", 0.3505, 0, 0.9608], ["S", "4i", 0.4281, 0, 0.3719]], "relaxed_in": "r²SCAN", "starting_structure": "a guess, made by putting other elements into another crystal's structure, and relaxing or resizing it with learned potentials"}, "values": {"electron_mass_mₑ": 0.36, "electron_masses_by_direction_mₑ": {"along b": 0.18, "at 16° from the normal to the bc plane": 0.6, "at 16° from c": 0.92}, "electron_density_of_states_mass_mₑ": 0.43, "effective_density_of_conduction_states_at_300_K_per_cm3": 7.2e+18, "conduction_bottom_at": "zone-boundary point k = (1, 0, −0.5)", "distance_to_the_next_conduction_band_eV": 0.23, "hole_mass_mₑ": 0.95, "hole_masses_by_direction_mₑ": {"along b": 0.56, "at 2° from a": 0.79, "at 2° from the normal to the ab plane": 12}, "hole_density_of_states_mass_mₑ": 1.2, "effective_density_of_valence_states_at_300_K_per_cm3": 3.4e+19, "valence_top_at": "zone-boundary point k = (1, 0, −0.5)", "distance_to_the_next_valence_band_eV": 0.38}, "ground_state": {"method": "r²SCAN", "program": "dft", "energy_above_hull_meV_per_atom": 40, "magnetic_order": "none"}, "notes_on_the_results": {"notes": ["HSE06 puts the valence top at zone-boundary point k = (1, 0, 0), so the holes' masses may differ from these.", "Spin–orbit coupling may invert these bands, which would make these masses false."], "on_the_method": {"known_error": "Spin–orbit coupling takes much of this crystal's gap, so these masses can be far off, which our tests don't cover."}}, "run_times": {"this_property": ["r²SCAN single point with band energies, 6 runs (18 atoms, 54 k-points): from 15 s (bands at 40 k-points) to 39 s (bands at 320 k-points) on 16 vCPUs (AMD EPYC), summing to 3.0 min.", "r²SCAN single point with band energies (18 atoms, 54 k-points, bands at 1 k-point): 28 s on 4 vCPUs (AMD EPYC).", "BoltzTraP2, band interpolation and Boltzmann transport (18 atoms, 4 bands, 744 irreducible k-points): 21 s on 4 vCPUs (AMD EPYC).", "Together these used 51 vCPU-minutes."]}}